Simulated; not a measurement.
{"formula": "Ba3Pt3Ga8", "space_group": "Immm", "property": "plasma frequency and Fermi velocity", "method": {"name": "r²SCAN", "program": "The DFT code and BoltzTraP2 26.3.1", "known_error": "In our tests on 28 metals, its plasma frequencies missed the measured ones by 13% in the median and were mostly too high, most of all in the magnets Fe and FeSn, at 1.7 and 2.6 times the measured."}, "notes": ["BoltzTraP2 interpolated the bands from 790 irreducible k-points. The sums over the Fermi surface are at 300 K, without spin–orbit coupling. The plasma frequency is Drude's, unscreened. All electrons are taken to have one mean free path λ, which isn't calculated. Correlations that make electrons heavier are left out."], "caution": "The crystal's structure or ground state is in some doubt; see the notes after the results.", "values": {"plasma_frequency_eV": 3.31, "rms_fermi_velocity_1e5_m_per_s": 6.25, "resistivity_times_mean_free_path_1e-16_ohm_m2": 29.5, "lowest_plasma_frequency_eV": 2.89, "highest_plasma_frequency_eV": 3.63, "resistivity_times_mean_free_path_along_best_axis_1e-16_ohm_m2": 23.8, "resistivity_times_mean_free_path_along_worst_axis_1e-16_ohm_m2": 39.0}, "structure": {"cell": {"a": 4.411, "b": 11.445, "c": 12.597}, "sites": [["Ba", "2a", 0, 0, 0], ["Ba", "4i", 0, 0, 0.3215], ["Pt", "2d", 0.5, 0, 0.5], ["Pt", "4h", 0, 0.2556, 0.5], ["Ga", "8l", 0, 0.2962, 0.1054], ["Ga", "8l", 0, 0.3275, 0.3132]], "relaxed_in": "r²SCAN", "starting_structure": "a guess, made by putting other elements into a known structure and scaling its cell"}, "ground_state": {"method": "r²SCAN", "program": "dft", "energy_above_hull_meV_per_atom": 83, "magnetic_order": "none"}, "notes_on_the_results": {"notes": ["The plasma frequency is 3.63 eV along a, 3.36 along c and 2.89 along b, with a root mean square of 3.31. On their own k-mesh, these sums have 0.24 states per eV and atom at the Fermi level.", "The resistivity times λ is 23.8 × 10⁻¹⁶ Ω m² along a, 29.5 along c and 39.0 along b, with a harmonic mean of 29.5.", "The remaining notes are on the crystal's structure and ground state.", "The crystal's relaxation moved far from the starting structure."]}, "run_times": {"this_property": ["r²SCAN single point with band energies, 7 runs (14 atoms, 160 k-points): from 12 s (bands at 54 k-points) to 49 s (bands at 790 k-points) on 16 vCPUs, summing to 3.2 min.", "BoltzTraP2, band interpolation and Boltzmann transport, 4 runs (14 atoms, 6 bands): from 3 s (54 irreducible k-points) to 6 s (790 irreducible k-points) on 4 vCPUs (AMD EPYC), summing to 17 s.", "Together these used 53 vCPU-minutes."]}}